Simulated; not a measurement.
{"series": "Paramagnetic pairs with Mg on a site of Zn in wurtzite ZnO, at the charge 0", "what_changes": "its partner (a small v is a vacancy)", "about": "These values are gathered from the members' own records, and the series may have further members that aren't given here. A pair of members is compared in the methods that have both. The methods disagree on it if two put it in opposite orders, each by more than any stated margin, and it's otherwise too close to tell if one is within that margin. Signs are counted likewise. A percentage is null where the mean size is within the margin. Agreement between methods doesn't show that they're right.", "quantities": [{"quantity": "the principal hyperfine coupling of ¹⁷O, for the shell and along the axis where it's largest in HSE06, in MHz", "methods_and_checks": ["These are calculated by DFT in VASP, in HSE06, a dielectric-dependent PBE0, r²SCAN and PBEsol, all at HSE06's static structure, with no spin–orbit coupling. Even in the hybrids, a small isotropic part can be off by tens of per cent or more for that reason, as each record's tests on radicals show. Each cell has one k-point. For the same spin density a coupling goes as 1/S. Against measured couplings, HSE06's median error in size was 7% for nuclei other than transition-metal guests' own, which passed our check, and 39% for those, which missed it: d³ and d⁵ ions were too small, and the d⁷ and d⁸ ions of Co, Ni and Cu too large."], "members": [{"member": "Ag_Zn, S = 1/2", "HSE06": -79.6, "DD-PBE0": -78.3, "r²SCAN": -79.7, "PBEsol": -56.3}, {"member": "Cu_Zn, S = 1/2", "note": "the PAW file's error in its metal's a is large", "HSE06": -73.3, "DD-PBE0": -74.6, "r²SCAN": -89.7, "PBEsol": -74.2}, {"member": "Li_Zn, S = 1/2", "note": "no value for PBEsol, whose state differs from HSE06's", "HSE06": -270.0, "DD-PBE0": -259.0, "r²SCAN": -134.0}, {"member": "v_Zn, S = 1", "HSE06": -152.0, "DD-PBE0": -149.0, "r²SCAN": -116.0, "PBEsol": -64.7}], "agreement": {"margin": 1.0, "all methods": {"on_each_member's_sign": {"agree": 4, "disagree": 0}, "on_each_pair's_order": {"agree": 4, "disagree": 2}}, "DD-PBE0 against HSE06": {"on_each_member's_sign": {"agree": 4, "disagree": 0}, "on_each_pair's_order": {"agree": 6, "disagree": 0}, "mean_difference": 3.5, "mean_absolute_difference_as_percent_of_the_mean_size": 2.9, "mean_absolute_difference_in_changes_between_members_as_percent_of_their_mean_size": 5.8}, "r²SCAN against HSE06": {"on_each_member's_sign": {"agree": 4, "disagree": 0}, "on_each_pair's_order": {"agree": 5, "disagree": 1}, "mean_difference": 38.9, "mean_absolute_difference_as_percent_of_the_mean_size": 32.8, "mean_absolute_difference_in_changes_between_members_as_percent_of_their_mean_size": 74.5}, "PBEsol against HSE06": {"on_each_member's_sign": {"agree": 3, "disagree": 0}, "on_each_pair's_order": {"agree": 1, "disagree": 2}, "mean_difference": 36.6, "mean_absolute_difference_as_percent_of_the_mean_size": 36.6, "mean_absolute_difference_in_changes_between_members_as_percent_of_their_mean_size": 112.1}}}, {"quantity": "the principal hyperfine coupling of ⁶⁷Zn, for the shell and along the axis where it's largest in HSE06, in MHz", "methods_and_checks": ["These are calculated by DFT in VASP, in HSE06, a dielectric-dependent PBE0, r²SCAN and PBEsol, all at HSE06's static structure, with no spin–orbit coupling. Even in the hybrids, a small isotropic part can be off by tens of per cent or more for that reason, as each record's tests on radicals show. Each cell has one k-point. For the same spin density a coupling goes as 1/S. Against measured couplings, HSE06's median error in size was 7% for nuclei other than transition-metal guests' own, which passed our check, and 39% for those, which missed it: d³ and d⁵ ions were too small, and the d⁷ and d⁸ ions of Co, Ni and Cu too large."], "members": [{"member": "Ag_Zn, S = 1/2", "note": "In PBEsol this coupling differs between the one k-point and a mesh by 11% of the larger.", "HSE06": -6.54, "DD-PBE0": -6.49, "r²SCAN": -7.7, "PBEsol": -6.24}, {"member": "Cu_Zn, S = 1/2", "note": "the PAW file's error in its metal's a is large", "HSE06": -2.36, "DD-PBE0": -2.44, "r²SCAN": -4.01, "PBEsol": -3.6}, {"member": "Li_Zn, S = 1/2", "note": "no value for PBEsol, whose state differs from HSE06's", "HSE06": -25.0, "DD-PBE0": -25.2, "r²SCAN": -19.0}, {"member": "v_Zn, S = 1", "HSE06": -11.8, "DD-PBE0": -11.9, "r²SCAN": -12.7, "PBEsol": -9.91}], "agreement": {"margin": 1.0, "all methods": {"on_each_member's_sign": {"agree": 4, "disagree": 0}, "on_each_pair's_order": {"agree": 6, "disagree": 0}}, "DD-PBE0 against HSE06": {"on_each_member's_sign": {"agree": 4, "disagree": 0}, "on_each_pair's_order": {"agree": 6, "disagree": 0}, "mean_difference": -0.0825, "mean_absolute_difference_as_percent_of_the_mean_size": 0.9, "mean_absolute_difference_in_changes_between_members_as_percent_of_their_mean_size": 1.1}, "r²SCAN against HSE06": {"on_each_member's_sign": {"agree": 4, "disagree": 0}, "on_each_pair's_order": {"agree": 6, "disagree": 0}, "mean_difference": 0.573, "mean_absolute_difference_as_percent_of_the_mean_size": 21.2, "mean_absolute_difference_in_changes_between_members_as_percent_of_their_mean_size": 31.7}, "PBEsol against HSE06": {"on_each_member's_sign": {"agree": 3, "disagree": 0}, "on_each_pair's_order": {"agree": 3, "disagree": 0}, "mean_difference": 0.317, "mean_absolute_difference_as_percent_of_the_mean_size": 16.6, "mean_absolute_difference_in_changes_between_members_as_percent_of_their_mean_size": 33.2}}}]}